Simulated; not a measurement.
{"property": "local vibrational modes of a defect", "host": "4H-SiC", "formula": "SiC", "defect": "Si on a site of C paired with an interstitial O", "symbol": "Si_C–O_i", "charge": "-2", "space_group_of_the_host": "P6_3mc", "series": ["Local modes of an interstitial O paired with another defect, in 4H-SiC", "Local modes of Si_C–O_i in 4H-SiC, by charge", "Local modes of Si_C–O_i(-2) across hosts"], "method": "Every value is calculated by DFT, and not measured, in the plane-wave PAW program VASP 6.6.1, and is in the meta-GGA r²SCAN unless it's under another method's name. The cell has 96 sites, on the lattice of r²SCAN in our DFT code, with one mean-value k-point, a cutoff of 500 eV and the PAW files C_GW_new, O_GW_new and Si. Its charge has a uniform background, and its forces no correction for that. Each run began with a rough one in PBEsol, from neutral atoms, whose mismatch in charge can set off a BRMIX warning there. The form and spin that it starts from were the lowest at this charge in HSE06, in a search of many sites, shapes and spins in our DFT code, on an earlier build, in which this charge is stable for some Fermi levels. That leaves out states whose carrier spreads into the host's bands. Such a search misses a lower form in about 4% of cases. r²SCAN relaxed that start, and moved the light atom (O#1) by ±0.02 Å along three axes. The other force constants began as the perfect supercell's in r²SCAN, with guessed springs for new bonds. Those that a local mode needs were then calculated, by further moves along it, until at least 95% of it lay along calculated moves. That analysis is by our own code. To compare methods, the screened hybrid HSE06 and the GGAs PBEsol and RPBE were each set to relax the defect in that cell, and to move one light atom there along its stiffest axis. All keep that one lattice. Each method's own would change its values. There is no dispersion term, spin–orbit coupling, temperature or zero-point expansion of the lattice.", "lab_check": "For modes of heavier atoms, r²SCAN passed a check against 45 measured lines in semiconductors, with none in an oxide. It found no mode for one. Its harmonic values of the rest were 2.0% off on average and 9% at worst, and its changes between defects in one host were 8% off, with the right sign in 269 of the 270 that were over 3%. HSE06 was about 2% off, and PBEsol and RPBE 3 to 4% too low. Over both H and heavier atoms, 45 isotope shifts were 4.6% off. Most of the measured lines were read in abstracts, reviews and tables, and no mode in a gap of the host's bands was among them.", "known_error": "In 95 defects in oxides, nitrides and other crystals with wide gaps, a cell of about twice this size changed local modes by 0.5% on average and 2.6% at most, but for one that relaxed otherwise. A 2×2×2 k-mesh changed those of about 120 defects by 0.2% on average and 3% at most. Harder PAW files at 950 eV changed 115 defects' modes by 0.5% on average and 7% at most. Moving every atom changed three defects' by at most 0.2%. A mode near a band's edge can count as local in one cell and not in another, and one can be missed if it's weakly localised, above all in a gap, or if it lies mostly on a displaced neighbour. Under 1,000 cm⁻¹ HSE06's values, which come from its forces, are now and then rough. ", "definitions": "A local mode here lies outside the perfect crystal's phonon bands (over 1% above their top, or in a gap and 2.5% clear of them), and has at least 30% of its kinetic energy on the light atoms and their neighbours. The defect's other atoms may have modes of their own, which are given apart, and only where they were calculated and lie over 2% above the bands. The point group is that of the atoms within about 3 Å of the defect, to 0.05 Å. Modes that it makes degenerate are given as one, at their mean, since the cell's shape and its k-points can split them, and can lower the point group too. Wavenumbers are harmonic unless they're called anharmonic, and are for each element's commonest isotope. Whether a mode shows in infrared absorption or Raman scattering isn't calculated. A light atom's force constants and own wavenumbers are with every other atom held, along its three principal axes, and aren't lines of a spectrum. Its quartiles are those of the wavenumbers among which its kinetic energy along that axis is shared once all atoms move. Inside the host's bands these are rough, since they rest mostly on the perfect crystal's force constants, and are no sharp lines. A small v is a vacancy.", "structure_in_r²SCAN": {"shape": "One O lies between the sites, with 4 Si at 1.74 to 2.23 Å. One Si lies on a 4-fold site of C, with 4 Si at 2.13 to 2.16 Å and 1 O at 2.23 Å. Those two atoms are 2.23 Å apart.", "point_group": "Cs", "atoms_Å": {"O#1": "0.000 0.000 0.000", "Si#2": "1.427 -0.857 -0.519", "Si#3": "-1.426 -0.858 -0.519", "Si#4": "0.001 1.659 -0.794", "Si#5": "0.002 1.765 1.361"}, "largest_force_left_eV/Å": 0.008}, "electrons_in_r²SCAN": {"net_spin_μB": 0, "least_gap_within_one_spin_at_the_k_point_eV": 1.75, "energies_of_other_net_spins_above_it_unrelaxed_eV": {"2 μB": 1.84}}, "top_of_the_host's_phonon_bands_in_r²SCAN": "956 cm⁻¹, from the force constants of a perfect cell of 160 sites. Those lack the long-range field of the longest longitudinal optical waves, which may lie higher, or in a gap. Without that field a gap among the optical bands can also close, and a mode in it then isn't listed.", "local_modes": "In r²SCAN none was found about O#1, whose motion is shared among the host's own modes, or only weakly localised.", "light_atoms_in_r²SCAN": [{"atom": "O#1", "neighbours_Å": {"Si#3": 1.743, "Si#2": 1.743, "Si#4": 1.839}, "principal_axes": [{"axis": "-1.00 0.00 0.00", "force_constant_eV/Å²": 28.8, "own_wavenumber_cm⁻¹": 699, "quartiles_cm⁻¹": [600, 630, 850]}, {"axis": "0.00 1.00 0.04", "force_constant_eV/Å²": 21.3, "own_wavenumber_cm⁻¹": 601, "quartiles_cm⁻¹": [510, 550, 620]}, {"axis": "0.00 0.04 -1.00", "force_constant_eV/Å²": 13.5, "own_wavenumber_cm⁻¹": 480, "quartiles_cm⁻¹": [340, 380, 510]}]}], "own_wavenumber_of_O#1_along_its_stiffest_axis": {"by_method_cm⁻¹": {"r²SCAN": 699, "HSE06": 697, "PBEsol": 652, "RPBE": 656}, "methods'_range_as_%_of_their_mean": 7.0}, "bonds_by_method_Å": {"mean from O#1 to Si#3 and Si#2": {"r²SCAN": 1.743, "HSE06": 1.743, "PBEsol": 1.767, "RPBE": 1.769}}, "host_crystal": {"primitive_cell_Å": ["3.0779 0.0000 0.0000", "-1.5390 2.6655 0.0000", "0.0000 0.0000 10.0772"], "supercell_matrices": {"96 sites": [[4, 2, 0], [-2, 2, 0], [1, 2, 1]]}}, "run_times": ["r²SCAN relaxation, force constants and local modes, in VASP, in the small cell (97 atoms): 1,317 s on 16 vCPUs (Intel Xeon).", "HSE06 relaxation and displacements, in VASP, in the small cell (97 atoms): 708 s on 32 vCPUs (Intel Xeon).", "PBEsol relaxation and displacements, in VASP, in the small cell (97 atoms): 233 s on 16 vCPUs (Intel Xeon).", "RPBE relaxation and displacements, in VASP, in the small cell (97 atoms): 3,887 s on 16 vCPUs (AMD EPYC).", "r²SCAN single point at another spin, in VASP, in the small cell (97 atoms): 88 s on 16 vCPUs (AMD EPYC)."]}